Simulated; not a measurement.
{"material": "Fm-3m VN(100) on P6₃/m PrBr₃(10-11)", "family": "metals on semiconductors and insulators", "design": {"substrate": "PrBr3", "film": "VN", "fit": 1}, "method": "One abrupt interface between two stoichiometric slabs in vacuum, at 0 K, with the film strained to the substrate. Indices are on the axes of each space group's standard setting. Each crystal was relaxed beforehand in r²SCAN+rVV10 in VASP. The learned potential PET-MAD ranked its faces and endings, and with D3 chose the arrangement, and but for magnetic metals and some other magnets set the film's thinning and inner displacements and each slab's far face, which DFT holds as they are. r²SCAN+rVV10 in our DFT code (PAW, 480 eV, dipole correction) relaxed up to 6 Å on each side of the interface, and the same atoms of each slab alone, for up to three pairs of endings. The values are those of the pair with the highest work of separation less the cost of its two cuts, which is the potential's less what the bare slabs gain in DFT. Band edges are those of the unstrained bulk crystals in HSE06, plus any spin–orbit shift from r²SCAN in VASP, lined up by the atoms' potentials in each slab's middle, and followed to the interface along any field there.", "check_against_measurements": {"summary": "The barriers were compared with published measurements on 249 pairs, whatever face was measured and with a pair's two barriers related by its measured gap, and were 0.45 eV off for electrons and 0.53 for holes (root mean square), with the largest misses on wide gaps. Their differences between two substrates under one metal beat predicting none, though for electrons only narrowly without the gaps of over 5 eV, but those between two metals on one substrate didn't: they were 0.44 eV off against 0.38, though 70% of those measured at 0.2 eV or more had the right sign. The works were compared with those of 62 pairs, mostly from liquid drops on ceramics or glass and then raised by 28% (the median by which the solid metals' calculated surface energies exceed their liquids' measured surface tensions), and were 0.76 J/m² too high on average, most of all on nitrides, SiC and diamond, and their differences were worse than predicting none (1.04 against 0.54 J/m²). The dipole is unchecked. Where two metals' barriers were calculated to differ by 0.65 eV or more, the measured difference was typically a third of that, so a ranking of metals is the calculation's, and may not hold in real contacts. The 25 electron barriers that were calculated at 0.6 eV or less, with 1.5 eV or more for holes, were 0.5 eV too low on average. About a fifth of the library was added after this comparison: most of its magnets, ordered alloys and semimetals, every crystal of over 24 atoms, and those with Pr, Nd or a noble gas. Eleven electron barriers with those metals, seven of them Cr's, were then 0.77 eV off, or 0.43 without Cr on BN, which was 2.2 eV too low. Three more were stopped unfinished.", "properties": {"electron barrier": {"bar": "missed, with an error in a change of substrate of 0.63 eV, against a bar of 0.40 and 1.31 for predicting no change", "least_change_taken_as_resolved": "0.65 eV"}, "hole barrier": {"bar": "missed, with an error in a change of substrate of 0.80 eV, against a bar of 0.40 and 1.71 for predicting no change", "least_change_taken_as_resolved": "0.8 eV"}}, "failed": {"a barrier's change between two metals on one substrate": "an error of 0.44 eV, against a bar of 0.40 and 0.38 for predicting no change", "work of separation": "an error in a change of 1.04 J/m², against a bar of 0.45 and 0.54 for predicting no change"}}, "known_limit": "Against measurements of liquid metals on crystals with a gap, this method's works of separation did worse than predicting no change. They are those of ideal, clean faces, and can be many times the measured ones, above all on diamond, SiC and nitrides.", "warnings": ["VN is taken to have no magnetic order, and so has no spin here, whether or not r²SCAN would give it a moment.", "The 4f electrons of Pr are held in the core, as for a trivalent atom, by pslibrary's PAW files with an added f projector that was set by agreement with VASP.", "In real PrBr₃, 4f levels can lie inside this gap, which may then be narrower by over 1 eV, with a higher valence edge, and neither code has them.", "Nothing tests how far the two crystals would react in time, or whether this interface could be grown. Other faces, endings or oxygen contents can give very different values."], "substrate": {"formula": "PrBr3", "space_group": "P6_3/m", "lattice_lengths_A": [7.934, 7.934, 4.442], "face": "(10-11)", "cells_in_the_ending": 1, "outer_planes_before_relaxing": "Br, Br at 0.4 Å, PrBr at 1.3 Å, PrBr at 2.1 Å", "on_the_relaxed_bare_face": "each element's outermost atom lies at a depth of 0.0 Å for Br and 1.5 Å for Pr", "hse06_gap_eV": 4.31, "r2scan_rvv10_gap_without_spin_orbit_coupling_eV": 3.87, "spin_orbit_coupling_included": true, "bare_ionisation_energy_eV": 7.71, "bare_electron_affinity_eV": 3.4}, "film": {"formula": "VN", "space_group": "Fm-3m", "lattice_lengths_A": [4.099, 4.099, 4.099], "face": "(100)", "cells_in_the_ending": 1, "outer_planes_before_relaxing": "VN, VN at 2.0 Å", "on_the_relaxed_bare_face": "each element's outermost atom lies at a depth of 0.0 Å for N and 0.3 Å for V", "note": "The lattice lengths are the unstrained crystal's, and the bare levels the strained film's.", "bare_work_function_eV": 3.8}, "fit": "8 cells of VN(100) on 1 of PrBr₃(10-11), with [010] along [1-210], in 64.9 Å² and 136 atoms; the film is strained by −0.2% and −3.2% in the plane and +1.2% along its normal", "values": {"electron_barrier_eV": 0.61, "hole_barrier_eV": 3.7, "work_of_separation_J_per_m2": 0.29, "shortest_distance_across_A": 2.76, "interface_dipole_eV": -0.22}, "standard_errors": {}, "definitions": {"electron_barrier_eV": "The substrate's conduction edge less the Fermi level.", "hole_barrier_eV": "The Fermi level less the substrate's valence edge.", "work_of_separation_J_per_m2": "The energy to part the interface into two relaxed slabs, with the film still strained.", "shortest_distance_across_A": "The shortest distance between an atom of the substrate and one of the film.", "interface_dipole_eV": "How far joining raises the film's levels against the substrate's, from where a common vacuum level puts them."}, "search": ["the learned potential PET-MAD, with D3's dispersion, relaxed 32 placings, and has a work of separation of 0.60 J/m² for this one", "PrBr₃ ends, before relaxing and in one cell of its face, in Br, Br at 0.4 Å, PrBr at 1.3 Å, PrBr at 2.1 Å", "VN ends, before relaxing and in one cell of its face, in VN, VN at 2.0 Å", "the potential has no spin, and was given La in place of Pr"], "other_endings": [], "bonding": "shortest distance across 2.76 Å (V–Br, the film's atom first); contacts within 1.17 times their covalent radii and 0.7 Å of both atoms' shortest: V–Br 3.1 per nm² at 2.76–3.06 Å, V–Pr 1.5 per nm² at 4.10 Å", "structure": {"cell_A": [[7.934, 0.0, 0.0], [3.967, 8.182, 0.0], [0.0, 0.0, 44.8]], "symbols": "Br Br Br Pr Pr Br Br Br Br Br Br Pr Pr Br Br Br Br Br Br Pr Pr Br Br Br Br Br Br Pr Pr Br Br Br Br Br Br Pr Pr Br Br Br V N V N V N V N V N V N V N V N V N V N V N V N V N V N V N V N V N V N V N V N V N V N V N V N V N V N V N V N V N V N V N V N V N V N V N V N V N V N V N V N V N V N V N V N V N V N V N V N", "substrate_atoms": 40, "positions_from_the_learned_potential_A": [[2.14, 4.34, 6.62], [0.48, 0.66, 6.73], [6.79, 5.59, 7.32], [3.99, 6.11, 8.15], [7.96, 3.01, 8.6], [4.83, 3.14, 8.84], [6.64, 0.24, 9.65], [9.76, 5.0, 10.1], [2.06, 1.43, 10.33], [5.28, 6.16, 10.87], [7.1, 3.23, 11.61], [3.97, 3.5, 11.79], [7.93, 0.37, 12.45], [4.81, 0.67, 12.64], [10.64, 5.92, 13.39], [1.86, 2.5, 13.82], [6.07, 7.15, 14.18], [5.23, 3.72, 14.62], [7.09, 0.8, 15.37], [3.97, 1.09, 15.56], [3.97, 6.14, 16.18], [8.78, 6.44, 16.37], [2.71, 3.51, 17.12], [1.86, 0.09, 17.55], [6.07, 4.73, 17.91], [5.23, 1.31, 18.35], [11.06, 6.57, 19.1], [7.93, 6.86, 19.29], [3.98, 3.72, 19.87], [8.78, 3.99, 20.14], [2.63, 1.05, 20.9], [5.87, 5.76, 21.39], [6.11, 2.18, 21.7], [9.22, 6.96, 22.2], [3.1, 4.05, 22.91], [7.94, 4.23, 23.03], [3.9, 1.14, 23.55], [1.16, 1.73, 24.59], [6.97, 6.62, 24.82], [5.85, 3.01, 25.05], [8.13, 6.81, 37.91], [10.11, 6.82, 38.18], [8.13, 4.76, 36.11], [8.13, 6.81, 35.97], [8.13, 6.81, 33.93], [8.13, 4.77, 33.93], [8.13, 4.93, 32.0], [8.15, 6.91, 31.85], [8.13, 6.94, 29.72], [8.13, 4.85, 29.84], [8.18, 4.75, 27.9], [8.15, 6.84, 27.72], [6.14, 0.68, 37.91], [8.13, 0.68, 38.18], [10.11, 6.81, 36.11], [6.15, 0.67, 35.97], [6.14, 0.68, 33.93], [10.11, 6.81, 33.93], [10.14, 6.72, 31.99], [6.16, 0.64, 31.83], [6.17, 0.61, 29.68], [10.13, 6.78, 29.83], [10.16, 6.92, 27.89], [6.15, 0.72, 27.63], [8.13, 2.72, 37.91], [2.18, 2.72, 38.18], [8.13, 0.67, 36.11], [8.13, 2.72, 35.97], [8.13, 2.72, 33.93], [8.13, 0.68, 33.93], [8.14, 0.84, 31.99], [8.14, 2.82, 31.83], [8.13, 2.85, 29.67], [8.14, 0.76, 29.82], [8.14, 0.63, 27.86], [8.14, 2.75, 27.66], [10.11, 4.77, 37.91], [4.16, 4.77, 38.18], [2.18, 2.72, 36.11], [10.11, 4.76, 35.97], [10.11, 4.77, 33.93], [2.18, 2.72, 33.93], [2.19, 2.63, 31.98], [10.12, 4.73, 31.83], [10.12, 4.68, 29.69], [2.19, 2.68, 29.82], [2.18, 2.86, 27.87], [10.12, 4.84, 27.6], [4.16, 6.81, 37.91], [6.15, 6.82, 38.18], [4.16, 4.76, 36.11], [4.16, 6.81, 35.97], [4.16, 6.81, 33.93], [4.16, 4.77, 33.93], [4.16, 4.93, 32.0], [4.18, 6.91, 31.82], [4.19, 6.94, 29.68], [4.17, 4.85, 29.82], [4.13, 4.76, 27.88], [4.18, 6.83, 27.6], [2.18, 0.68, 37.91], [4.16, 0.68, 38.18], [6.15, 6.81, 36.11], [2.18, 0.67, 35.97], [2.18, 0.68, 33.93], [6.14, 6.81, 33.93], [6.17, 6.72, 31.99], [2.19, 0.64, 31.84], [2.18, 0.58, 29.69], [6.16, 6.77, 29.84], [6.14, 6.95, 27.85], [2.2, 0.75, 27.66], [4.16, 2.72, 37.91], [6.15, 2.72, 38.18], [4.16, 0.67, 36.11], [4.16, 2.72, 35.97], [4.16, 2.72, 33.93], [4.16, 0.68, 33.93], [4.18, 0.84, 32.0], [4.17, 2.82, 31.83], [4.19, 2.85, 29.68], [4.18, 0.76, 29.85], [4.18, 0.64, 27.91], [4.15, 2.74, 27.66], [6.14, 4.77, 37.91], [8.13, 4.77, 38.18], [6.15, 2.72, 36.11], [6.15, 4.76, 35.97], [6.14, 4.77, 33.93], [6.14, 2.72, 33.93], [6.16, 2.63, 31.98], [6.15, 4.73, 31.84], [6.15, 4.66, 29.69], [6.16, 2.68, 29.83], [6.13, 2.86, 27.79], [6.16, 4.85, 27.71]], "relaxed_positions_A": [[2.14, 4.34, 6.62], [0.48, 0.66, 6.73], [6.79, 5.59, 7.32], [3.99, 6.11, 8.15], [7.96, 3.01, 8.6], [4.83, 3.14, 8.84], [6.64, 0.24, 9.65], [9.76, 5.0, 10.1], [2.06, 1.43, 10.33], [5.28, 6.16, 10.87], [7.1, 3.23, 11.61], [3.97, 3.5, 11.79], [7.93, 0.37, 12.45], [4.81, 0.67, 12.64], [10.64, 5.92, 13.39], [1.86, 2.5, 13.82], [6.07, 7.15, 14.18], [5.23, 3.72, 14.62], [7.09, 0.8, 15.37], [3.97, 1.09, 15.56], [3.97, 6.14, 16.18], [8.78, 6.44, 16.37], [2.71, 3.51, 17.12], [1.86, 0.09, 17.55], [6.07, 4.73, 17.91], [5.23, 1.31, 18.35], [11.06, 6.57, 19.1], [7.93, 6.86, 19.29], [3.98, 3.74, 19.92], [8.79, 4.02, 20.07], [2.67, 1.08, 20.84], [5.85, 5.82, 21.29], [6.1, 2.27, 21.56], [9.23, 7.06, 22.11], [3.11, 4.15, 22.87], [7.94, 4.31, 22.98], [3.91, 1.22, 23.58], [1.07, 1.7, 24.18], [6.92, 6.7, 24.64], [5.9, 3.07, 24.84], [8.21, 6.97, 37.66], [10.2, 6.97, 37.93], [8.21, 4.92, 35.86], [8.21, 6.96, 35.72], [8.21, 6.97, 33.68], [8.21, 4.92, 33.68], [8.23, 4.97, 31.71], [8.19, 6.99, 31.61], [8.19, 7.08, 29.51], [8.21, 4.98, 29.6], [8.22, 4.82, 27.67], [8.21, 6.92, 27.52], [6.23, 0.83, 37.66], [8.21, 0.83, 37.93], [10.2, 6.96, 35.86], [6.23, 0.83, 35.72], [6.23, 0.83, 33.68], [10.19, 6.97, 33.68], [10.17, 6.8, 31.73], [6.24, 0.71, 31.57], [6.2, 0.72, 29.42], [10.2, 6.88, 29.55], [10.24, 6.96, 27.61], [6.22, 0.78, 27.3], [8.21, 2.87, 37.66], [2.26, 2.88, 37.93], [8.21, 0.83, 35.86], [8.21, 2.87, 35.72], [8.21, 2.87, 33.68], [8.21, 0.83, 33.68], [8.23, 0.87, 31.71], [8.19, 2.89, 31.59], [8.19, 2.98, 29.44], [8.21, 0.87, 29.55], [8.19, 0.7, 27.61], [8.21, 2.81, 27.39], [10.19, 4.92, 37.66], [4.25, 4.92, 37.93], [2.26, 2.87, 35.86], [10.2, 4.92, 35.72], [10.19, 4.92, 33.68], [2.26, 2.87, 33.68], [2.22, 2.73, 31.72], [10.21, 4.81, 31.57], [10.18, 4.8, 29.42], [2.26, 2.78, 29.56], [2.25, 2.91, 27.62], [10.17, 4.91, 27.28], [4.24, 6.97, 37.66], [6.23, 6.97, 37.93], [4.24, 4.92, 35.86], [4.25, 6.96, 35.72], [4.24, 6.97, 33.68], [4.24, 4.92, 33.68], [4.27, 4.98, 31.72], [4.23, 6.98, 31.57], [4.26, 7.05, 29.38], [4.24, 4.97, 29.56], [4.21, 4.8, 27.63], [4.24, 6.88, 27.29], [2.26, 0.83, 37.66], [4.25, 0.83, 37.93], [6.23, 6.96, 35.86], [2.26, 0.83, 35.72], [2.26, 0.83, 33.68], [6.23, 6.97, 33.68], [6.19, 6.8, 31.73], [2.28, 0.73, 31.58], [2.28, 0.67, 29.44], [6.22, 6.85, 29.59], [6.18, 6.97, 27.59], [2.25, 0.81, 27.37], [4.24, 2.87, 37.66], [6.23, 2.88, 37.93], [4.24, 0.83, 35.86], [4.25, 2.87, 35.72], [4.24, 2.87, 33.68], [4.24, 0.83, 33.68], [4.27, 0.9, 31.72], [4.23, 2.9, 31.58], [4.26, 2.96, 29.42], [4.24, 0.9, 29.56], [4.26, 0.8, 27.64], [4.21, 2.81, 27.35], [6.23, 4.92, 37.66], [8.21, 4.92, 37.93], [6.23, 2.87, 35.86], [6.23, 4.92, 35.72], [6.23, 4.92, 33.68], [6.23, 2.87, 33.68], [6.2, 2.69, 31.74], [6.24, 4.81, 31.6], [6.24, 4.77, 29.46], [6.23, 2.77, 29.58], [6.22, 2.82, 27.57], [6.23, 4.88, 27.45]], "largest_force_eV_per_A": 0.084}, "run_times": ["structure search with the learned potential PET-MAD and D3 (136 atoms): 229 s on 16 vCPUs (AMD EPYC).", "r²SCAN+rVV10 potentials and edges of a bulk crystal in our DFT code (8 atoms): 11 s on 16 vCPUs (Intel Xeon).", "HSE06 band edges of a bulk crystal in our DFT code (8 atoms): 16 s on 16 vCPUs (AMD EPYC).", "r²SCAN+rVV10 relaxation of a slab in our DFT code, 3 runs (40 to 136 atoms): 43 to 1,176 s each on 16 vCPUs (AMD EPYC, Intel Xeon).", "r²SCAN+rVV10 single point of a slab in our DFT code, 3 runs (40 to 136 atoms): 40 to 447 s each on 16 vCPUs (AMD EPYC)."]}